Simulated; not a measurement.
{"property": "how strain changes a point defect's energies", "host": "α-quartz", "formula": "SiO2", "defect": "Cu on a site of Si", "symbol": "Cu_Si", "method": "Plane-wave PAW DFT in our DFT code, in a supercell of 144 sites with one k-point away from Γ, Gaussian smearing of 0.01 eV and no symmetry, at 0 K and without vibrations, dispersion or spin–orbit coupling. Each charge starts from its own lowest site, structure and spin, which a search of many sites, rebonded shapes and random moves had found in r²SCAN and HSE06, without strain. HSE06 relaxed the atoms to 0.005 eV/Å without strain, and to 0.01 at each strain of the series. DD-r²SCAN and r²SCAN each moved the atoms again, without strain. Each method has its own lattice and elastic constants, and its cutoff's middle is 510 eV in HSE06, 570 eV in DD-r²SCAN and 570 eV in r²SCAN. DD-r²SCAN is a dielectric-dependent global hybrid on r²SCAN, whose 41.7% of exact exchange is the inverse of r²SCAN's optical permittivity. G₀W₀ gives only the slope of the host's gap, on r²SCAN's orbitals and lattice and among 4×4×2 k-points, and warned that its gap or screening isn't converged. Each relaxed cell was searched for lower electronic states, with an open shell's net spin held. A strained one starts from the unstrained structure and magnetic order, so another form may come lower under strain. Dipoles come from the stress less the perfect supercell's, averaged over the defect's own symmetry. Charged formation energies have Kumagai and Oba's correction, with r²SCAN's static permittivity and its slope in the strain. Their dipoles take the band edge's own slope, in place of the program's estimated offset.", "known_error": "Against measurements, and as a share of their mean size, HSE06 missed the volumes of 12 dopants in Si, Ge, GaAs and diamond by 20% on average, the pressure shifts of 16 levels in Si, Ge, GaAs and InP by 19%, and the traceless dipoles of 6 defects in Si and diamond by 26%, with every clear sign right. Most of those levels' shifts are largely the band's own. No other host was checked, and so no oxide or nitride.", "definitions": "Strain and stress are positive in tension. The conventional cell's a lies along x and its b in the plane of x and y, and tensors are listed as xx, yy, zz, yz, xz and xy. The elastic dipole is minus the formation energy's slope in the strain, with the atoms' chemical potentials fixed. The relaxation volume is that energy's slope in the pressure, where 1 Å³ is 6.24 meV/GPa. It's the crystal's change of volume at a fixed number of sites. An atom's listed neighbours are only its nearest, and may leave out bonds that are over about a tenth longer. A charged defect's values depend on where its electrons go, and have the Fermi level tied to the valence band's top unless they name the conduction band. Where a strain splits either edge, dipoles and slopes take its mean, while the series takes the highest valence state and the lowest conduction one. Under biaxial strain the crystal is a film on the named plane with a free face, and under uniaxial stress a bar along the named direction with free sides, both by linear elasticity. Planes or directions that are alike in HSE06 are listed apart where another method tells them apart. They may be alike only by chance. Otherwise that method's state has less symmetry, or a slight distortion was averaged away in HSE06, and then which of them is singled out is arbitrary. Slopes are for the printed orientation under each equivalent plane or direction. The series takes at each sign the one that lowers the energy most, as if the defect could turn. Each charge is oriented and turned by itself, so the difference of two charges' printed slopes needn't be a level's. The values hold only for the printed form and its copies under the host's symmetry. Any form on an unlike site or along an unlike bond wasn't strained, though it can lie close in energy and have slopes of the other sign.", "notes": ["In this host relaxation volumes, and the slopes that follow from them, can depend on the supercell's size. In r²SCAN a larger supercell changed 5 of 14 tested states' relaxation volumes in this host by 12 to 26%.", "A charged state's volume from the pressure series' energies is rough in this host. A level that involves a strongly relaxed state can depend on the cell. ", "By the search it can also take the charge +1, at which it wasn't strained.", "All the methods share a supercell and k-point that needn't have the host's symmetry. Where an unpaired electron has nearly equal orbitals to choose from, that can pick one or turn the dipole.", "In DD-r²SCAN the program doubted the state or energy of the charge 0 (changed_orbitals).", "In DD-r²SCAN the dipole of the charge 0 has other axes than in HSE06, so that state has turned or taken another distortion."], "host_crystal": {"space_group": "P3_221", "a_b_c_Å": {"HSE06": [4.982, 4.982, 5.467], "DD-r²SCAN": [4.904, 4.904, 5.392], "r²SCAN": [4.919, 4.919, 5.416]}, "volume_per_atom_Å3": {"HSE06": 13.06, "DD-r²SCAN": 12.48, "r²SCAN": 12.61}, "bulk_modulus_GPa": {"HSE06": 32, "DD-r²SCAN": 36, "r²SCAN": 38}, "elastic_constants_in_HSE06_GPa": {"C11": 87, "C12": -3, "C13": 7, "C14": 20, "C24": -20, "C33": 94, "C44": 55, "C56": 20, "C66": 45}, "band_gap_eV": {"HSE06": 7.7, "DD-r²SCAN": 10.63, "r²SCAN": 6.61}, "gap_under_pressure_meV_per_GPa": {"HSE06": 105.0, "DD-r²SCAN": 129.0, "r²SCAN": 93.1, "G₀W₀": 77.2}, "dipole_to_add_per_unit_charge_for_the_conduction_band_in_HSE06_eV": [3.5, 3.5, 3.0, 0.0, 0.0, 0.0]}, "states": [{"charge": 0, "net_spin_μB": 3, "structure_in_HSE06": {"point_group_within_0.04_Å": "2", "in_words": "One Cu has 4 O at 1.78 to 1.79 Å, and lies on a site of Si, which in the perfect crystal has 4 neighbours at a mean 1.61 Å. The host's other largest moves are O by 0.32 Å and O by 0.32 Å. The largest moments, in μB, are 1.20 on Cu, 0.39 on O, 0.39 on O and 0.39 on O.", "nearest_atoms_Å": ["Cu 0.00 0.00 0.00", "O -1.03 0.63 -1.31", "O -0.02 1.20 1.31", "O -0.61 -1.60 0.54", "O 1.69 -0.27 -0.54"]}, "Bader_charges_and_volumes_in_HSE06": "Cu +1.58 e and 9.3 Å³; the perfect host's O -1.68 e and 18.2 Å³; the perfect host's Si +3.35 e and 2.7 Å³", "elastic_dipole_eV": {"HSE06": [0.4, 0.0, -0.2, 1.0, 1.7, 0.3], "DD-r²SCAN": [1.7, 1.5, 2.1, 0.6, 0.6, 2.0], "r²SCAN": [0.8, 0.3, 0.8, 0.9, 1.6, 0.4]}, "relaxation_volume_Å3": {"HSE06": 0.3, "DD-r²SCAN": 7.8, "r²SCAN": 2.7}, "slopes_of_the_formation_energy": {"meV_per_%_of_biaxial_strain": {"(0 0 1)": {"HSE06": -4, "DD-r²SCAN": -29, "r²SCAN": -10}}, "meV_per_%_of_strain_under_uniaxial_stress": {"[1 0 0]": {"HSE06": 0, "DD-r²SCAN": -10, "r²SCAN": -3}, "[1 1 0]": {"HSE06": 0, "DD-r²SCAN": -31, "r²SCAN": -3}, "[0 1 0]": {"HSE06": -5, "DD-r²SCAN": 5, "r²SCAN": -5}}}}, {"charge": -1, "net_spin_μB": 2, "structure_in_HSE06": {"point_group_within_0.04_Å": "2", "in_words": "One Cu has 4 O at 1.81 to 1.82 Å, and lies 0.16 Å from a site of Si, which in the perfect crystal has 4 neighbours at a mean 1.61 Å. The host's other largest moves are O by 0.46 Å, O by 0.46 Å, O by 0.35 Å and O by 0.34 Å. The largest moments, in μB, are 1.16 on Cu, 0.22 on O, 0.22 on O and 0.15 on O.", "nearest_atoms_Å": ["Cu 0.00 0.00 0.00", "O -0.91 -1.48 0.53", "O -1.05 0.67 -1.33", "O -0.05 1.24 1.33", "O 1.74 0.04 -0.53", "O 4.12 0.66 -1.31", "O -2.63 -3.23 1.31"]}, "Bader_charges_and_volumes_in_HSE06": "Cu +1.59 e and 9.7 Å³", "elastic_dipole_eV": {"HSE06": [3.5, 1.4, -0.7, 0.5, 0.8, 1.9], "DD-r²SCAN": [3.4, 1.7, 0.1, 0.1, 0.1, 1.5], "r²SCAN": [3.4, 1.9, 0.1, 0.0, 0.0, 1.3]}, "relaxation_volume_Å3": {"HSE06": 7.8, "DD-r²SCAN": 8.2, "r²SCAN": 8.1}, "relaxation_volume_with_the_Fermi_level_at_the_conduction_band_Å3": {"HSE06": -9.0, "DD-r²SCAN": -12.5, "r²SCAN": -6.8}, "slopes_of_the_formation_energy": {"meV_per_%_of_biaxial_strain": {"(0 0 1)": {"HSE06": -50, "DD-r²SCAN": -50, "r²SCAN": -52}}, "meV_per_%_of_strain_under_uniaxial_stress": {"[1 0 0], [1 1 0]": {"HSE06": -34, "DD-r²SCAN": -31, "r²SCAN": -30}, "[0 1 0]": {"HSE06": -5, "DD-r²SCAN": -2, "r²SCAN": -4}}}}, {"charge": -2, "net_spin_μB": 1, "structure_in_HSE06": {"point_group_within_0.04_Å": "1", "in_words": "One Cu has 4 O at 1.88 to 1.92 Å, and lies 0.15 Å from a site of Si, which in the perfect crystal has 4 neighbours at a mean 1.61 Å. The host's other largest moves are O by 0.56 Å, O by 0.51 Å, O by 0.47 Å and O by 0.45 Å. The largest moments, in μB, are 0.82 on Cu.", "nearest_atoms_Å": ["Cu 0.00 0.00 0.00", "O -0.88 -1.58 -0.50", "O -0.81 1.62 0.51", "O 0.95 -0.61 1.55", "O 0.96 0.59 -1.56"]}, "Bader_charges_and_volumes_in_HSE06": "Cu +1.34 e and 11.4 Å³", "elastic_dipole_eV": {"HSE06": [-0.2, 6.1, 1.7, -2.7, 0.2, 0.3], "DD-r²SCAN": [0.7, 6.4, 1.6, -2.3, 0.1, 0.3], "r²SCAN": [1.2, 5.6, 1.5, -2.2, 0.1, 0.3]}, "relaxation_volume_Å3": {"HSE06": 12.9, "DD-r²SCAN": 13.4, "r²SCAN": 12.1}, "relaxation_volume_with_the_Fermi_level_at_the_conduction_band_Å3": {"HSE06": -20.8, "DD-r²SCAN": -27.9, "r²SCAN": -17.7}, "slopes_of_the_formation_energy": {"meV_per_%_of_biaxial_strain": {"(0 0 1)": {"HSE06": -56, "DD-r²SCAN": -69, "r²SCAN": -64}}, "meV_per_%_of_strain_under_uniaxial_stress": {"[1 0 0]": {"HSE06": -4, "DD-r²SCAN": -6, "r²SCAN": -9}, "[1 1 0]": {"HSE06": -40, "DD-r²SCAN": -44, "r²SCAN": -39}, "[0 1 0]": {"HSE06": -37, "DD-r²SCAN": -39, "r²SCAN": -33}}}}], "levels": [{"transition": "(0/-1)", "above_the_valence_band_eV": {"HSE06": 1.9, "DD-r²SCAN": 3.38, "r²SCAN": 1.64}, "growth_of_its_distance_from_the_valence_band_meV_per_GPa": {"HSE06": 47, "DD-r²SCAN": 2, "r²SCAN": 33}, "growth_of_its_distance_from_the_conduction_band_meV_per_GPa": {"HSE06": 58, "DD-r²SCAN": 127, "r²SCAN": 60}}, {"transition": "(-1/-2)", "above_the_valence_band_eV": {"HSE06": 4.33, "DD-r²SCAN": 5.83, "r²SCAN": 4.05}, "growth_of_its_distance_from_the_valence_band_meV_per_GPa": {"HSE06": 32, "DD-r²SCAN": 33, "r²SCAN": 25}, "growth_of_its_distance_from_the_conduction_band_meV_per_GPa": {"HSE06": 73, "DD-r²SCAN": 96, "r²SCAN": 68}}], "agreement_of_the_methods": "Each of the defect's volumes and slopes has 3 methods. Of the 18 that aren't close to zero, they agree on every sign, and their range is a median 33% of the largest size. They agree on the order of the charges' volumes. With r²SCAN in VASP at 600 eV, on the same lattice, elastic constants and k-points, the relaxation volume of the charge 0 is 2.7 Å³ against 2.7, which differs by 0% of the host's volume per atom. Its dipole's components change by up to 0.1 eV and its principal values by 0.1, of at most 2.8. That repeat's volume is rough in this host. ", "series_in_HSE06": {"hydrostatic_pressure": {"volume_change_%": [-1.5, 0.0, 1.5], "pressure_GPa": [0.52, 0.0, -0.45], "band_gap_eV": [7.754, 7.702, 7.649], "charge_0": {"change_in_formation_energy_meV": [2, 0, 1], "mean_distance_from_Cu_to_its_4_nearest_O_Å": [1.786, 1.787, 1.789]}, "charge_-1": {"change_in_formation_energy_meV": [24, 0, -24], "mean_distance_from_Cu_to_its_4_nearest_O_Å": [1.817, 1.818, 1.819]}, "charge_-2": {"change_in_formation_energy_meV": [38, 0, -40], "mean_distance_from_Cu_to_its_4_nearest_O_Å": [1.898, 1.899, 1.9]}, "(0/-1)_above_the_valence_band_eV": [1.927, 1.904, 1.88], "(-1/-2)_above_the_valence_band_eV": [4.343, 4.33, 4.313]}, "biaxial_strain_on_(0 0 1)": {"strain_%": [-2.0, -1.0, 0.0, 1.0, 2.0], "stress_GPa": [-1.82, -0.88, 0.0, 0.78, 1.53], "volume_change_per_unit_strain": 1.85, "band_gap_eV": [7.834, 7.768, 7.702, 7.633, 7.55], "rise_of_the_valence_top_beyond_its_mean_slope_meV": [-1, -1, 0, 4, 21], "charge_0": {"change_in_formation_energy_meV": [3, 2, 0, -4, -11], "mean_distance_from_Cu_to_its_4_nearest_O_Å": [1.783, 1.785, 1.787, 1.79, 1.793]}, "charge_-1": {"change_in_formation_energy_meV": [94, 49, 0, -52, -114], "mean_distance_from_Cu_to_its_4_nearest_O_Å": [1.813, 1.816, 1.818, 1.82, 1.822]}, "charge_-2": {"change_in_formation_energy_meV": [112, 56, 0, -59, -138], "mean_distance_from_Cu_to_its_4_nearest_O_Å": [1.895, 1.897, 1.899, 1.902, 1.905]}, "(0/-1)_above_the_valence_band_eV": [1.995, 1.951, 1.904, 1.856, 1.8], "(-1/-2)_above_the_valence_band_eV": [4.348, 4.336, 4.33, 4.323, 4.306]}, "uniaxial_stress_along_[1 0 0]_unless_another_is_named": {"strain_%": [-1.0, 0.0, 1.0], "stress_GPa": [-0.8, 0.0, 0.8], "volume_change_per_unit_strain": 0.89, "band_gap_eV": [7.733, 7.702, 7.657], "rise_of_the_valence_top_beyond_its_mean_slope_meV": [0, 0, 13], "charge_0": {"direction": ["[1 0 0]", null, "[0 1 0]"], "change_in_formation_energy_meV": [-4, 0, -6], "mean_distance_from_Cu_to_its_4_nearest_O_Å": [1.786, 1.787, 1.788]}, "charge_-1": {"direction": ["[0 1 0]", null, "[1 0 0]"], "change_in_formation_energy_meV": [6, 0, -49], "mean_distance_from_Cu_to_its_4_nearest_O_Å": [1.817, 1.818, 1.819]}, "charge_-2": {"direction": ["[1 0 0]", null, "[1 1 0]"], "change_in_formation_energy_meV": [7, 0, -66], "mean_distance_from_Cu_to_its_4_nearest_O_Å": [1.898, 1.899, 1.901]}, "(0/-1)_above_the_valence_band_eV": [1.914, 1.904, 1.86], "(-1/-2)_above_the_valence_band_eV": [4.33, 4.33, 4.313]}}, "run_times": ["HSE06 relaxation and search for lower states of the perfect supercell, in our DFT code (144 atoms): 24 s on one H200.", "HSE06 relaxation and search for lower states, in our DFT code, 2 runs (144 atoms): 31 s each on one H200.", "HSE06 relaxations and searches for lower states under strain of the perfect supercell, in our DFT code, 2 runs (144 atoms): 36 to 37 s each on one H100.", "HSE06 relaxations and searches for lower states under strain of the perfect supercell, in our DFT code, 3 runs (144 atoms): 38 to 68 s each on one H200.", "HSE06 relaxations and searches for lower states under strain, in our DFT code, 2 runs (144 atoms): 155 to 252 s each on one H200.", "HSE06 relaxation and search for lower states, in our DFT code (144 atoms): 38 s on one H100.", "HSE06 relaxations and searches for lower states under strain, in our DFT code (144 atoms): 209 s on one H100.", "DD-r²SCAN relaxation and search for lower states of the perfect supercell, in our DFT code (144 atoms): 47 s on one H200.", "DD-r²SCAN relaxation and search for lower states, in our DFT code, 3 runs (144 atoms): 62 to 103 s each on one H100.", "r²SCAN relaxation and search for lower states of the perfect supercell, in our DFT code (144 atoms): 97 s on 8 vCPUs (AMD EPYC).", "r²SCAN relaxation and search for lower states, in our DFT code, 3 runs (144 atoms): 171 to 275 s each on 8 vCPUs (AMD EPYC)."]}